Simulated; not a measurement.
{"material": "F-43m BN(100) on R-3m TlBiS₂(01-12)", "family": "junctions of semiconductors and insulators", "design": {"substrate": "TlBiS2", "film": "BN F-43m", "fit": 1}, "method": "One abrupt interface between two stoichiometric slabs in vacuum, at 0 K, with the film strained to the substrate. Indices are on the axes of each space group's standard setting. Each crystal was relaxed beforehand in r²SCAN+rVV10 in VASP. The learned potential PET-MAD ranked its faces and endings, and with D3 chose the arrangement, and but for magnetic metals and some other magnets set the film's thinning and inner displacements and each slab's far face, which DFT holds as they are. r²SCAN+rVV10 in our DFT code (PAW, 480 eV, dipole correction) relaxed up to 6 Å on each side of the interface, and the same atoms of each slab alone, for up to three pairs of endings. The values are those of the pair with the highest work of separation less the cost of its two cuts, which is the potential's less what the bare slabs gain in DFT. Band edges are those of the unstrained bulk crystals in HSE06, plus any spin–orbit shift, lined up by the atoms' potentials in each slab's middle, and followed to the interface along any field there. The spin–orbit shifts of TlBiS₂ are HSE06's own, on that build. They're how far the whole zone's edges move, against the mean potential, when the coupling is turned on.", "check_against_measurements": {"summary": "The valence offsets were compared with published measurements on 103 pairs, whatever face was measured, and the conduction offsets on 40, many of them derived from measured gaps. They were 0.91 and 0.93 eV off (root mean square). Half of the valence offsets were within 0.38 eV, but 19 missed by over 1 eV, and the worst by 3.9 eV. Sorted afterwards, those with a face that is said to be made neutral by a partly filled plane, or with a warning of a field, did no better than predicting no change, and those with a gap of over 6 eV were about 1.2 eV off. The work and the dipole are unchecked. About a fifth of the library was added after this comparison: most of its magnets, ordered alloys and semimetals, every crystal of over 24 atoms, and those with Pr, Nd or a noble gas.", "properties": {"valence offset": {"bar": "missed, with a mean error in a change of 0.92 eV, against a bar of 0.35 and 1.76 for predicting no change", "least_change_taken_as_resolved": "0.95 eV"}, "conduction offset": {"bar": "missed, with a mean error in a change of 0.70 eV, against a bar of 0.35 and 1.42 for predicting no change", "least_change_taken_as_resolved": "0.95 eV"}}}, "known_limit": "Our DFT code often warns that a k-mesh, which is shifted off Γ, lacks the crystal's symmetry. For 107 bulk crystals with that warning, the HSE06 gaps were within 0.1 eV of VASP's. Its effect on the slabs is untested.", "warnings": ["Nothing tests how far the two crystals would react in time, or whether this interface could be grown. Other faces, endings or oxygen contents can give very different values."], "caution": "Some of these results are doubtful; see the notes after them.", "substrate": {"formula": "TlBiS2", "space_group": "R-3m", "lattice_lengths_A": [4.101, 4.101, 22.053], "face": "(01-12)", "cells_in_the_ending": 1, "outer_planes_before_relaxing": "S, TlBi at 1.6 Å (the cut goes through a plane of S₂, and leaves it partly filled, with S)", "on_the_relaxed_bare_face": "each element's outermost atom lies at a depth of 0.0 Å for S, 1.2 Å for Tl and 1.4 Å for Bi", "hse06_gap_eV": 0.23, "r2scan_rvv10_gap_without_spin_orbit_coupling_eV": 0.58, "spin_orbit_coupling_included": true, "bare_ionisation_energy_eV": 5.3, "bare_electron_affinity_eV": 5.07}, "film": {"formula": "BN", "space_group": "F-43m", "lattice_lengths_A": [3.611, 3.611, 3.611], "face": "(100)", "cells_in_the_ending": 2, "outer_planes_before_relaxing": "N, B₂ at 0.9 Å, N₂ at 1.8 Å, B₂ at 2.7 Å", "on_the_relaxed_bare_face": "each element's outermost atom lies at a depth of 0.0 Å for N and 0.9 Å for B", "note": "The lattice lengths are the unstrained crystal's, and the bare levels the strained film's.", "hse06_gap_eV": 5.79, "r2scan_rvv10_gap_without_spin_orbit_coupling_eV": 4.96, "spin_orbit_coupling_included": false, "bare_ionisation_energy_eV": null, "bare_electron_affinity_eV": null}, "fit": "10 cells of BN(100) on 2 of TlBiS₂(01-12), with [02-1] along [01-1-1], in 63.3 Å² and 216 atoms; the film is strained by +1.6% and −4.3% in the plane and +0.8% along its normal", "values": {"valence_offset_eV": -3.62, "conduction_offset_eV": 1.94, "work_of_separation_J_per_m2": null, "shortest_distance_across_A": 1.79, "interface_dipole_eV": null, "alignment": "straddling (type I), with the lower conduction edge in TlBiS₂ and the higher valence edge in TlBiS₂"}, "standard_errors": {"valence_offset_eV": 0.06, "conduction_offset_eV": 0.06, "interface_dipole_eV": null}, "definitions": {"valence_offset_eV": "The film's valence edge less the substrate's.", "conduction_offset_eV": "The film's conduction edge less the substrate's.", "work_of_separation_J_per_m2": "The energy to part the interface into two relaxed slabs, with the film still strained.", "shortest_distance_across_A": "The shortest distance between an atom of the substrate and one of the film.", "interface_dipole_eV": "How far joining raises the film's levels against the substrate's, from where a common vacuum level puts them.", "standard_errors": "Rough allowances for tied endings, a field in a slab, charge in r²SCAN's bands or a semimetal's gap on the k-mesh. They aren't statistical, and leave out the method's own error."}, "search": ["TlBiS₂ ends, before relaxing and in one cell of its face, in S, TlBi at 1.6 Å (the cut goes through a plane of S₂, and leaves it partly filled, with S)", "BN(100) is made neutral by a partly filled outer plane, and ends, before relaxing and in 2 cells of its face, in N, B₂ at 0.9 Å, N₂ at 1.8 Å, B₂ at 2.7 Å"], "other_endings": null, "bonding": "shortest distance across 1.79 Å (N–S, the film's atom first); contacts within 1.17 times their covalent radii and 0.7 Å of both atoms' shortest: N–S 1.6 per nm² at 1.79 Å, B–S 6.3 per nm² at 1.84–1.96 Å, N–Bi 1.6 per nm² at 2.34 Å", "structure": {"cell_A": [[0.0, 7.723, 0.0], [-8.201, 0.0, 0.0], [0.0, 0.0, 51.84]], "symbols": "S Tl Bi S S Tl Bi S S Tl Bi S S Tl Bi S S Tl Bi S S Tl Bi S S Tl Bi S S Tl Bi S S Tl Bi S S Tl Bi S S Tl Bi S S Tl Bi S S Tl Bi S S Tl Bi S N B B N N B B N N B B N N B B N N B B N N B B N N B B N N B B N N B B N N B B N N B B N N B B N N B B N N B B N N B B N N B B N N B B N N B B N N B B N N B B N N B B N N B B N N B B N N B B N N B B N N B B N N B B N N B B N N B B N N B B N N B B N N B B N N B B N N B B N N B B N N B B N N B B N N B B N N B B N N B B N", "substrate_atoms": 56, "positions_from_the_learned_potential_A": [[-0.0, 6.05, 6.68], [-4.1, 0.9, 7.89], [-2.06, 5.09, 8.13], [-4.1, 3.9, 9.93], [-2.05, 7.15, 9.75], [-2.05, 2.24, 11.49], [-4.1, 6.01, 11.54], [-2.05, 5.01, 13.15], [-0.0, 0.64, 13.32], [-4.1, 3.37, 14.93], [-2.05, 7.23, 14.93], [-4.1, 6.1, 16.54], [-2.05, 1.73, 16.7], [-2.05, 4.46, 18.31], [-4.1, 0.6, 18.31], [-2.05, 7.19, 19.92], [-0.0, 2.82, 20.08], [-4.1, 5.55, 21.69], [-2.05, 1.68, 21.69], [-4.1, 0.55, 23.3], [-2.05, 3.9, 23.46], [-2.03, 6.69, 25.03], [-4.05, 2.75, 24.98], [-2.02, 1.74, 26.63], [-8.19, 5.02, 26.7], [-4.08, 7.7, 28.24], [-2.12, 3.96, 28.43], [-3.11, 2.06, 30.09], [-4.1, 6.05, 6.68], [-0.0, 0.9, 7.89], [-6.16, 5.09, 8.13], [-0.0, 3.9, 9.93], [-6.15, 7.15, 9.75], [-6.15, 2.24, 11.49], [-0.0, 6.01, 11.54], [-6.15, 5.01, 13.15], [-4.1, 0.64, 13.32], [0.0, 3.37, 14.93], [-6.15, 7.23, 14.93], [-8.2, 6.1, 16.54], [-6.15, 1.73, 16.7], [-6.15, 4.46, 18.31], [0.0, 0.6, 18.31], [-6.15, 7.19, 19.92], [-4.1, 2.82, 20.08], [0.0, 5.55, 21.69], [-6.15, 1.68, 21.69], [-8.2, 0.55, 23.3], [-6.15, 3.9, 23.46], [-6.17, 6.62, 25.03], [-8.2, 2.83, 25.09], [-6.23, 1.8, 26.97], [-4.1, 4.87, 26.91], [-0.1, 7.58, 28.43], [-6.1, 3.88, 28.52], [-0.03, 3.26, 30.28], [-6.44, 0.6, 45.16], [-6.11, 1.52, 44.19], [-0.2, 2.77, 44.2], [-7.25, 2.14, 43.35], [-8.07, 7.55, 43.38], [-1.91, 1.75, 42.43], [-7.68, 0.99, 42.43], [-6.43, 0.6, 41.55], [-0.69, 1.37, 41.54], [-6.02, 1.75, 40.63], [-0.28, 2.53, 40.63], [-7.25, 2.14, 39.72], [-8.07, 7.55, 39.72], [-1.92, 1.75, 38.81], [-7.66, 0.98, 38.81], [-6.43, 0.6, 37.9], [-0.69, 1.37, 37.9], [-1.1, 0.21, 36.99], [-0.28, 2.53, 36.99], [-7.25, 2.14, 36.08], [-8.07, 7.55, 36.08], [-1.92, 1.75, 35.17], [-7.66, 0.98, 35.17], [-6.42, 0.6, 34.26], [-0.71, 1.37, 34.24], [-1.13, 0.2, 33.35], [-0.31, 2.55, 33.36], [-7.18, 2.12, 32.47], [-8.08, 7.56, 32.43], [-1.84, 1.74, 31.43], [-7.83, 1.09, 31.71], [-0.47, 1.55, 30.66], [-3.16, 2.14, 45.16], [-2.83, 3.06, 44.19], [-5.12, 4.31, 44.2], [-3.97, 3.69, 43.35], [-4.79, 1.37, 43.38], [-6.83, 3.29, 42.43], [-4.4, 2.53, 42.43], [-3.15, 2.14, 41.55], [-5.61, 2.91, 41.54], [-2.74, 3.3, 40.63], [-5.2, 4.07, 40.63], [-3.97, 3.69, 39.72], [-4.79, 1.37, 39.72], [-6.84, 3.3, 38.81], [-4.38, 2.53, 38.81], [-3.15, 2.14, 37.9], [-5.61, 2.91, 37.9], [-6.02, 1.75, 36.99], [-5.2, 4.07, 36.99], [-3.97, 3.69, 36.08], [-4.79, 1.37, 36.08], [-6.84, 3.3, 35.17], [-4.38, 2.53, 35.17], [-3.15, 2.14, 34.24], [-5.6, 2.91, 34.25], [-5.98, 1.74, 33.36], [-5.19, 4.07, 33.34], [-3.98, 3.7, 32.37], [-4.78, 1.36, 32.4], [-6.7, 3.23, 31.5], [-4.46, 2.56, 31.36], [-5.63, 2.89, 30.58], [-4.8, 5.23, 45.16], [-4.47, 6.15, 44.19], [-6.76, 7.4, 44.2], [-5.61, 6.78, 43.35], [-6.43, 4.46, 43.38], [-0.27, 6.38, 42.43], [-6.04, 5.62, 42.43], [-4.79, 5.23, 41.55], [-7.25, 6.0, 41.54], [-4.38, 6.39, 40.63], [-6.84, 7.16, 40.63], [-5.61, 6.77, 39.72], [-6.43, 4.46, 39.72], [-0.28, 6.39, 38.81], [-6.02, 5.62, 38.81], [-4.79, 5.23, 37.9], [-7.25, 6.0, 37.9], [-7.66, 4.84, 36.99], [-6.84, 7.16, 36.99], [-5.61, 6.77, 36.08], [-6.43, 4.46, 36.08], [-0.28, 6.39, 35.17], [-6.02, 5.62, 35.17], [-4.8, 5.22, 34.27], [-7.26, 6.0, 34.26], [-7.67, 4.83, 33.37], [-6.84, 7.17, 33.4], [-5.65, 6.76, 32.47], [-6.43, 4.44, 32.43], [-0.02, 6.3, 31.63], [-6.29, 5.69, 31.64], [-7.26, 5.97, 30.64], [-1.52, 6.78, 45.16], [-1.19, 7.69, 44.19], [-3.48, 1.22, 44.2], [-2.33, 0.6, 43.35], [-3.15, 6.0, 43.38], [-5.19, 0.21, 42.43], [-2.76, 7.17, 42.43], [-1.51, 6.77, 41.55], [-3.97, 7.55, 41.54], [-1.1, 0.21, 40.63], [-3.56, 0.98, 40.63], [-2.33, 0.6, 39.72], [-3.15, 6.0, 39.72], [-5.2, 0.21, 38.81], [-2.74, 7.16, 38.81], [-1.51, 6.77, 37.9], [-3.97, 7.55, 37.9], [-4.38, 6.39, 36.99], [-3.56, 0.98, 36.99], [-2.33, 0.6, 36.08], [-3.15, 6.0, 36.08], [-5.2, 0.21, 35.17], [-2.74, 7.16, 35.17], [-1.51, 6.78, 34.27], [-3.97, 7.55, 34.26], [-4.39, 6.37, 33.42], [-3.56, 1.0, 33.34], [-2.3, 0.56, 32.35], [-3.17, 6.0, 32.55], [-4.95, 0.07, 31.66], [-3.03, 7.16, 31.65], [-4.07, 7.29, 30.71], [-8.08, 3.69, 45.16], [-7.75, 4.61, 44.19], [-1.84, 5.86, 44.2], [-0.69, 5.23, 43.35], [-1.51, 2.91, 43.38], [-3.55, 4.84, 42.43], [-1.12, 4.08, 42.43], [-8.07, 3.69, 41.55], [-2.33, 4.46, 41.54], [-7.66, 4.84, 40.63], [-1.92, 5.62, 40.63], [-0.69, 5.23, 39.72], [-1.51, 2.91, 39.72], [-3.56, 4.84, 38.81], [-1.1, 4.07, 38.81], [-8.07, 3.69, 37.9], [-2.33, 4.46, 37.9], [-2.74, 3.3, 36.99], [-1.92, 5.62, 36.99], [-0.69, 5.23, 36.08], [-1.51, 2.91, 36.08], [-3.56, 4.84, 35.17], [-1.1, 4.07, 35.17], [-8.08, 3.68, 34.26], [-2.33, 4.44, 34.26], [-2.75, 3.29, 33.34], [-1.91, 5.62, 33.4], [-0.7, 5.24, 32.44], [-1.55, 2.93, 32.41], [-3.32, 4.84, 31.65], [-1.28, 4.17, 31.49], [-2.34, 4.8, 30.65]], "relaxed_positions_A": [[-0.0, 6.05, 6.68], [-4.1, 0.9, 7.89], [-2.06, 5.09, 8.13], [-4.1, 3.9, 9.93], [-2.05, 7.15, 9.75], [-2.05, 2.24, 11.49], [-4.1, 6.01, 11.54], [-2.05, 5.01, 13.15], [0.0, 0.64, 13.32], [-4.1, 3.37, 14.93], [-2.05, 7.23, 14.93], [-4.1, 6.1, 16.54], [-2.05, 1.73, 16.7], [-2.05, 4.46, 18.31], [-4.1, 0.6, 18.31], [-2.05, 7.19, 19.92], [0.0, 2.82, 20.08], [-4.1, 5.55, 21.69], [-2.05, 1.68, 21.69], [-4.1, 0.55, 23.3], [-2.05, 3.9, 23.46], [-1.98, 6.73, 25.02], [-4.09, 2.85, 24.97], [-2.11, 1.78, 26.86], [-8.23, 5.09, 26.72], [-4.14, 7.64, 28.22], [-2.58, 3.92, 28.47], [-3.06, 1.89, 30.36], [-4.1, 6.05, 6.68], [-0.0, 0.9, 7.89], [-6.16, 5.09, 8.13], [-0.0, 3.9, 9.93], [-6.15, 7.15, 9.75], [-6.15, 2.24, 11.49], [-0.0, 6.01, 11.54], [-6.15, 5.01, 13.15], [-4.1, 0.64, 13.32], [0.0, 3.37, 14.93], [-6.15, 7.23, 14.93], [-8.2, 6.1, 16.54], [-6.15, 1.73, 16.7], [-6.15, 4.46, 18.31], [0.0, 0.6, 18.31], [-6.15, 7.19, 19.92], [-4.1, 2.82, 20.08], [0.0, 5.55, 21.69], [-6.15, 1.68, 21.69], [-8.2, 0.55, 23.3], [-6.15, 3.9, 23.46], [-6.24, 6.69, 25.05], [-8.21, 2.98, 25.23], [-6.12, 1.81, 27.07], [-4.09, 5.15, 26.44], [-0.04, 7.61, 28.32], [-5.63, 3.8, 28.71], [-0.02, 3.08, 30.47], [-6.41, 0.45, 45.4], [-6.08, 1.37, 44.43], [-0.17, 2.62, 44.43], [-7.23, 1.99, 43.59], [-8.05, 7.4, 43.61], [-1.88, 1.6, 42.66], [-7.66, 0.84, 42.67], [-6.41, 0.45, 41.78], [-0.67, 1.22, 41.78], [-6.0, 1.6, 40.86], [-0.26, 2.38, 40.86], [-7.23, 1.99, 39.96], [-8.05, 7.4, 39.96], [-1.9, 1.6, 39.04], [-7.64, 0.83, 39.04], [-6.41, 0.45, 38.14], [-0.67, 1.22, 38.14], [-1.08, 0.06, 37.23], [-0.26, 2.38, 37.23], [-7.23, 1.99, 36.32], [-8.05, 7.4, 36.32], [-1.9, 1.6, 35.41], [-7.64, 0.83, 35.41], [-6.4, 0.45, 34.51], [-0.68, 1.22, 34.49], [-1.11, 0.05, 33.58], [-0.28, 2.4, 33.58], [-7.16, 1.99, 32.71], [-8.07, 7.41, 32.68], [-1.81, 1.58, 31.68], [-7.81, 0.95, 31.94], [-0.45, 1.4, 30.91], [-3.13, 1.99, 45.4], [-2.8, 2.91, 44.43], [-5.09, 4.16, 44.43], [-3.95, 3.54, 43.59], [-4.77, 1.22, 43.61], [-6.8, 3.14, 42.66], [-4.38, 2.38, 42.67], [-3.13, 1.99, 41.78], [-5.59, 2.76, 41.78], [-2.72, 3.15, 40.86], [-5.18, 3.92, 40.86], [-3.95, 3.54, 39.96], [-4.77, 1.22, 39.96], [-6.82, 3.15, 39.04], [-4.36, 2.38, 39.04], [-3.13, 1.99, 38.14], [-5.59, 2.76, 38.14], [-6.0, 1.6, 37.23], [-5.18, 3.92, 37.23], [-3.95, 3.54, 36.32], [-4.77, 1.22, 36.32], [-6.82, 3.15, 35.41], [-4.36, 2.38, 35.41], [-3.13, 1.99, 34.49], [-5.57, 2.76, 34.5], [-5.96, 1.6, 33.58], [-5.17, 3.92, 33.55], [-3.95, 3.55, 32.63], [-4.75, 1.21, 32.65], [-6.7, 3.1, 31.68], [-4.42, 2.41, 31.58], [-5.6, 2.77, 30.82], [-4.77, 5.08, 45.4], [-4.44, 6.0, 44.43], [-6.73, 7.25, 44.43], [-5.59, 6.63, 43.59], [-6.41, 4.31, 43.61], [-0.24, 6.23, 42.66], [-6.02, 5.47, 42.67], [-4.77, 5.08, 41.78], [-7.23, 5.85, 41.78], [-4.36, 6.24, 40.86], [-6.82, 7.01, 40.86], [-5.59, 6.62, 39.96], [-6.41, 4.31, 39.96], [-0.26, 6.24, 39.04], [-6.0, 5.47, 39.04], [-4.77, 5.08, 38.14], [-7.23, 5.85, 38.14], [-7.64, 4.69, 37.23], [-6.82, 7.01, 37.23], [-5.59, 6.62, 36.32], [-6.41, 4.31, 36.32], [-0.26, 6.24, 35.41], [-6.0, 5.47, 35.41], [-4.78, 5.07, 34.52], [-7.24, 5.85, 34.51], [-7.64, 4.68, 33.59], [-6.82, 7.03, 33.62], [-5.63, 6.62, 32.72], [-6.41, 4.3, 32.66], [-0.0, 6.15, 31.84], [-6.27, 5.55, 31.85], [-7.23, 5.88, 30.9], [-1.49, 6.63, 45.4], [-1.16, 7.54, 44.43], [-3.45, 1.07, 44.43], [-2.31, 0.45, 43.59], [-3.13, 5.85, 43.61], [-5.16, 0.06, 42.66], [-2.74, 7.02, 42.67], [-1.49, 6.62, 41.78], [-3.95, 7.4, 41.78], [-1.08, 0.06, 40.86], [-3.54, 0.83, 40.86], [-2.31, 0.45, 39.96], [-3.13, 5.85, 39.96], [-5.18, 0.06, 39.04], [-2.72, 7.01, 39.04], [-1.49, 6.62, 38.14], [-3.95, 7.4, 38.14], [-4.36, 6.24, 37.23], [-3.54, 0.83, 37.23], [-2.31, 0.45, 36.32], [-3.13, 5.85, 36.32], [-5.18, 0.06, 35.41], [-2.72, 7.01, 35.41], [-1.48, 6.63, 34.51], [-3.95, 7.41, 34.51], [-4.37, 6.22, 33.65], [-3.54, 0.85, 33.56], [-2.28, 0.41, 32.61], [-3.15, 5.85, 32.8], [-4.93, -0.08, 31.88], [-2.99, 6.99, 31.85], [-4.06, 7.09, 30.96], [-8.05, 3.54, 45.4], [-7.73, 4.46, 44.43], [-1.81, 5.71, 44.43], [-0.67, 5.08, 43.59], [-1.49, 2.76, 43.61], [-3.52, 4.69, 42.66], [-1.09, 3.93, 42.67], [-8.05, 3.54, 41.78], [-2.31, 4.31, 41.78], [-7.64, 4.69, 40.86], [-1.9, 5.47, 40.86], [-0.67, 5.08, 39.96], [-1.49, 2.76, 39.96], [-3.54, 4.69, 39.04], [-1.08, 3.92, 39.04], [-8.05, 3.54, 38.14], [-2.31, 4.31, 38.14], [-2.72, 3.15, 37.23], [-1.9, 5.47, 37.23], [-0.67, 5.08, 36.32], [-1.49, 2.76, 36.32], [-3.54, 4.69, 35.41], [-1.08, 3.92, 35.41], [-8.05, 3.53, 34.5], [-2.3, 4.3, 34.51], [-2.73, 3.14, 33.56], [-1.88, 5.47, 33.62], [-0.66, 5.08, 32.68], [-1.52, 2.77, 32.67], [-3.3, 4.7, 31.88], [-1.25, 4.0, 31.68], [-2.32, 4.65, 30.91]], "largest_force_eV_per_A": 0.168}, "notes_on_the_results": {"warnings": ["TlBiS₂'s bare levels, and so the dipole, are those of its partly filled plane, and may be far from a real surface's. So may the line-up, where the crystals hardly bond.", "Spin–orbit coupling may close or invert TlBiS₂'s gap, so its edges may be out by a few tenths of an eV.", "The slab of BN carries a field, by which its levels are put 0.43 eV higher at the interface than in its middle. The values are less sure for that.", "Alone, the slab of BN has states deep in its gap, as a face that isn't fully reconstructed does. Its bare levels, the dipole and the work may therefore be far from a real surface's, and so may the line-up where the crystals hardly bond.", "The joined cell has rearranged, moving an atom of S in TlBiS₂ by 1.4 Å, and another search could end elsewhere.", "The comparison with measurements had no search of the whole zone, and took every spin–orbit shift from r²SCAN, so it doesn't test how the edges of TlBiS₂ are found here."], "why_null": "Values of bare_ionisation_energy_eV, bare_electron_affinity_eV, work_of_separation_J_per_m2, interface_dipole_eV and other_endings that aren't known to be sound are left out."}, "run_times": ["structure search with the learned potential PET-MAD and D3 (216 atoms): 904 s on 16 vCPUs (AMD EPYC).", "r²SCAN+rVV10 potentials and edges of a bulk crystal in our DFT code, 2 runs (2 to 4 atoms): 5 to 7 s each on 16 vCPUs (AMD EPYC, Intel Xeon).", "HSE06 band edges of a bulk crystal in our DFT code, 2 runs (2 to 4 atoms): 6 to 9 s each on 16 vCPUs (AMD EPYC, Intel Xeon).", "r²SCAN+rVV10 relaxation of a slab in our DFT code, 6 runs (56 to 216 atoms): 48 to 1,209 s each on 16 vCPUs (AMD EPYC, Intel Xeon).", "r²SCAN+rVV10 single point of a slab in our DFT code, 5 runs (56 to 216 atoms): 131 to 348 s each on 16 vCPUs (AMD EPYC, Intel Xeon).", "HSE06 band edges of TlBiS₂, at listed points and over the zone, in our DFT code (4 atoms): 13 s on 16 vCPUs (AMD EPYC).", "HSE06 band edges of TlBiS₂ over the zone, without and with spin–orbit coupling, each started from r²SCAN, in our DFT code (4 atoms): 46 s on 16 vCPUs (Intel Xeon).", "HSE06 band edges of BN, at listed points and over the zone, in our DFT code (2 atoms): 7 s on 16 vCPUs (AMD EPYC)."]}